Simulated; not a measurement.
{"subject": "A substitution in water: the Si–O bond of Si(OH)₃–OH, attacked in water by OH⁻, with 4 further water molecules", "context": "The molecule can be a dissolved product of etching. The etchant is met in TMAH, KOH and ammonia baths. Clusters and etchants are crossed systematically, so this needn't be a workable etch, and one step's rate isn't a film's etch rate.", "cluster_smiles": "O[Si:1](O)(O)[OH:2]", "etchant_smiles": "[OH-:3]", "numbered_atoms": "1 is the centre, 2 leaves it, and 3 or an atom like it attacks. Protons on N, O, S and halogens are free to move, so the names are of the starting forms.", "total_charge": -1, "method": {"search": "A learned potential (OrbMol-v2), with a correction for the solvent that we fitted to DFT, searched at random for the complexes, intermediates and saddles, with protons passing directly or by way of the other molecules. It kept only paths on which the named etchant breaks the named bond, though a water may bind the centre too, and which leave the cluster's other bonds whole. So an attack by another of the molecules, on another bond or on a capping group may be faster. Most of that search ran on a quicker network that we taught to copy the potential, which then refined the lowest. All structures are closed shells, so no path by way of radicals, or of the solid's own electrons and holes, was searched.", "structures_and_vibrations": "B3LYP-D4 in PySCF, in a C-PCM continuum of water with SMD's radii (but at least 2 Å for metals), then converged the lowest candidates, followed each saddle downhill to both its ends by relaxations in short steps, and gave the vibrations, by differences of its forces. Its basis is def2-SVP on H to F, and def2-TZVP on heavier atoms without the main groups' f functions, with diffuse functions on N, chalcogens and halogens. Every structure, vibration and energy here is from DFT or beyond. ", "energies": "Final energies are single points by PySCF, in the def2-TZVPD basis with density fitting, in SMD's continuum of water at 25 °C, with SMD18's radii for Br and I and at least 2 Å for each metal. Elements past Kr have def2's scalar-relativistic core potentials, and there is no other relativity, no spin–orbit coupling and no counterpoise correction. The second continuum is C-PCM, with 1.2 times the van der Waals radii (1.32 Å for H, and at least 2.4 Å for metals) and no surface tensions. The values in a vacuum are on the same structures. There most ions with two or more negative charges don't bind their last electrons, which only the basis holds in. CCSD(T) is a composite estimate of its basis limit in a vacuum, with ωB97M-V's solvation energy added: Hartree–Fock in quadruple zeta, MP2's correlation extrapolated from triple and quadruple zeta (both by PySCF), and Psi4's DLPNO-CCSD(T) less its local MP2 in triple zeta, with its normal cut-offs, but for a tight one on pairs and looser ones on triples. The bases are jun-cc-pV(n+d)Z for H, B to F and Al to Cl, cc-pwCVnZ for the d block, and aug-cc-pwCVnZ less its highest diffuse shell for the heavier p block, with core potentials from Cu on. The d block's outer cores and the heavier p block's d shells are correlated, and other cores are frozen. On 14 small reactions of ours, the local approximation was 0.014 eV (0.6% of their mean size) from canonical CCSD(T) on average, and at most 0.04 eV (3%), and bound every complex a little too weakly.", "charges_and_bond_orders": "Charges, Wiberg's bond orders (both in intrinsic atomic orbitals) and frontier levels are ωB97M-V's in SMD. Atoms are numbered by their lines in that point's own structure, and angles are in degrees.", "free_energies": "A free energy adds to each method's energy the zero-point and thermal terms of a rigid rotor and harmonic oscillator, with Grimme's free-rotor entropy for soft modes, at 1 mol/L. Each state is the lowest arrangement that was found for it, with no symmetry number or entropy of conformers, so values are for one bond. Changes of conformer and of hydrogen bonds, the moves of protons away from an intermediate's centre or within the reactants' and products' complexes, and a metal's uptake of water are all taken to be fast.", "barriers_and_rates": "The barrier is the largest rise in free energy along the path, from the separate reactants, their complex, or any intermediate that is reached before that rise's top. B3LYP-D4, with estimated thermal terms, judges which minima off the path are so reached. But where such a minimum seemed deep enough to raise the barrier, and its way in lay within about 30 kJ/mol of that top, ωB97M-V at 25 °C settles it for all methods. Every method's barrier is along the path that is lowest by ωB97M-V, which needn't be its own lowest. Rates are Eyring's, with no tunnelling or recrossing. The continuum is that of pure water at 25 °C at every temperature, which is a rough stand-in for a hot or concentrated bath, and its own entropy is counted in the energy. Bringing molecules together costs a gas's entropy here, so a barrier from the separate reactants probably grows too fast with temperature, by roughly 15 kJ/mol in 100 K, and these rates give no reliable activation energy."}, "known_errors": "These calculations missed their check against measurements, in every method. On 31 measured rates of molecules in water, ωB97M-V's barriers are 13 kJ/mol (17%) off on average, which is over a hundredfold in rate. It orders 49 of 53 clearly different pairs of molecules' rates rightly, but its differences are about as far off as the measured ones are large. Against 19 etch rates of Si, Ge and their compounds, each taken as one site's barrier, it's 27 kJ/mol (30%) off, and orders only 16 of 21 clear pairs rightly, so it doesn't predict selectivities. Its 22 activation energies are 30 kJ/mol (51%) too low on average. No molecule tested an oxidation, fluoride's attack on Si, or any bond of Si or Ge but Si–O, and nothing tested HfO₂, ZrO₂, a low-k film or any III–V compound but AlN. For Si–O bonds, ωB97M-V's barriers are 13 kJ/mol (19%) too high on average for four methylsiloxanes with H₃O⁺ and OH⁻, but 30 (30%) too low against six etch rates of silica. Water's own path also runs in such a bath, so a barrier above water's doesn't mean that this etchant slows the step. In our own tests, three new searches in place of the one, with an earlier and less thorough way of following them up, moved 102 barriers by 4 kJ/mol (6%) on average, 13 of them by over 10, and by at most 26. Converging and vibrating the structures again in a triple-zeta basis on every atom moved 21 smaller cases' barriers by 1.2 kJ/mol (1.4%) on average, and by at most 4. The forces leave out the grid's response. Adding it, on a finer grid, moved 34 structures' free energies by 0.3 kJ/mol on average (0.4% of a typical barrier), and by at most 3.", "separate_reactants": {"about": "The zero of every level is the cluster alone at 1 mol/L, and the etchant together with its waters at 1 mol/L, each in the continuum. The etchant's waters are arranged as in a further search, for forms with fewer hydrogen bonds, whose softer vibrations lower the free energy. ", "cluster": {"centre": "Si2", "centre's_charge": 1.97, "centre's_neighbours": [{"atoms": "Si2–O5", "group": "OH, which leaves", "length_ang": 1.635, "bond_order": 0.75, "charge": -0.92, "hydrogen_bonds_accepted": 0}, {"atoms": "Si2–O1", "group": "OH", "length_ang": 1.635, "bond_order": 0.75, "charge": -0.92, "hydrogen_bonds_accepted": 0, "angle_from_the_leaving_atom": 114}, {"atoms": "Si2–O3", "group": "OH", "length_ang": 1.635, "bond_order": 0.75, "charge": -0.92, "hydrogen_bonds_accepted": 0, "angle_from_the_leaving_atom": 101}, {"atoms": "Si2–O4", "group": "OH", "length_ang": 1.635, "bond_order": 0.75, "charge": -0.92, "hydrogen_bonds_accepted": 0, "angle_from_the_leaving_atom": 114}], "highest_filled_eV": -11.397, "lowest_empty_eV": 0.559}, "etchant_with_its_waters": {"molecules": "OH⁻ + 4 H₂O", "highest_filled_eV": -9.997}}, "mechanism": "associative: the centre takes a new group, and the bond breaks afterwards", "lowest_path_found": [{"point": "the reactants' complex", "molecules": "SiH₃O₄⁻ + 5 H₂O", "free_energy_at_25_C_kJ_per_mol": {"ωB97M-V": -4.5, "PBE0-D3(BJ)": -8.4, "r²SCAN-D4": -10.5, "LC-ωPBE-D3(BJ)": 2.6, "CCSD(T)": -0.7, "ωB97M-V in C-PCM": -11.5}, "energy_without_thermal_terms_by_ωB97M-V_kJ_per_mol": -86.9, "centre": "Si2", "centre's_charge": 1.87, "centre's_neighbours": [{"atoms": "Si2–O5", "group": "OH, which leaves", "length_ang": 1.661, "bond_order": 0.7, "charge": -0.93, "hydrogen_bonds_accepted": 0}, {"atoms": "Si2–O1", "group": "O", "length_ang": 1.592, "bond_order": 0.95, "charge": -1.1, "hydrogen_bonds_accepted": 2, "angle_from_the_leaving_atom": 114}, {"atoms": "Si2–O3", "group": "OH", "length_ang": 1.662, "bond_order": 0.71, "charge": -0.96, "hydrogen_bonds_accepted": 0, "angle_from_the_leaving_atom": 105}, {"atoms": "Si2–O4", "group": "OH", "length_ang": 1.657, "bond_order": 0.7, "charge": -0.96, "hydrogen_bonds_accepted": 0, "angle_from_the_leaving_atom": 101}]}, {"point": "saddle 1", "what": "Between the two ends of its descents, Si2–O8 forms.", "unstable_mode_per_cm": "186i", "that_mode_mostly_changes": ["Si2–O8"], "free_energy_at_25_C_kJ_per_mol": {"ωB97M-V": 44.9, "PBE0-D3(BJ)": 45.7, "r²SCAN-D4": 40.3, "LC-ωPBE-D3(BJ)": 52.3, "CCSD(T)": 50.1, "ωB97M-V in C-PCM": 37.9}, "energy_without_thermal_terms_by_ωB97M-V_kJ_per_mol": -32.5, "centre": "Si2", "centre's_charge": 1.89, "centre's_neighbours": [{"atoms": "Si2–O5", "group": "OH, which leaves", "length_ang": 1.663, "bond_order": 0.71, "charge": -0.93, "hydrogen_bonds_accepted": 0}, {"atoms": "Si2–O1", "group": "OH", "length_ang": 1.684, "bond_order": 0.66, "charge": -0.95, "hydrogen_bonds_accepted": 0, "angle_from_the_leaving_atom": 99}, {"atoms": "Si2–O3", "group": "OH", "length_ang": 1.641, "bond_order": 0.75, "charge": -0.94, "hydrogen_bonds_accepted": 0, "angle_from_the_leaving_atom": 116}, {"atoms": "Si2–O4", "group": "OH", "length_ang": 1.659, "bond_order": 0.71, "charge": -0.92, "hydrogen_bonds_accepted": 0, "angle_from_the_leaving_atom": 120}, {"atoms": "Si2–O8", "group": "OH", "length_ang": 2.36, "bond_order": 0.22, "charge": -0.89, "hydrogen_bonds_accepted": 2, "angle_from_the_leaving_atom": 80}]}, {"point": "intermediate 1", "what": "an adduct", "molecules": "SiH₅O₅⁻ + 4 H₂O", "free_energy_at_25_C_kJ_per_mol": {"ωB97M-V": 15.3, "PBE0-D3(BJ)": 19.7, "r²SCAN-D4": 16.0, "LC-ωPBE-D3(BJ)": 22.4, "CCSD(T)": 17.7, "ωB97M-V in C-PCM": 10.3}, "energy_without_thermal_terms_by_ωB97M-V_kJ_per_mol": -75.0, "centre": "Si2", "centre's_charge": 1.86, "centre's_neighbours": [{"atoms": "Si2–O5", "group": "OH, which leaves", "length_ang": 1.703, "bond_order": 0.65, "charge": -0.9, "hydrogen_bonds_accepted": 1}, {"atoms": "Si2–O1", "group": "OH", "length_ang": 1.779, "bond_order": 0.55, "charge": -0.92, "hydrogen_bonds_accepted": 1, "angle_from_the_leaving_atom": 89}, {"atoms": "Si2–O3", "group": "OH", "length_ang": 1.702, "bond_order": 0.65, "charge": -0.9, "hydrogen_bonds_accepted": 1, "angle_from_the_leaving_atom": 121}, {"atoms": "Si2–O4", "group": "OH", "length_ang": 1.693, "bond_order": 0.69, "charge": -0.93, "hydrogen_bonds_accepted": 0, "angle_from_the_leaving_atom": 121}, {"atoms": "Si2–O6", "group": "OH", "length_ang": 1.769, "bond_order": 0.55, "charge": -0.91, "hydrogen_bonds_accepted": 1, "angle_from_the_leaving_atom": 89}]}, {"point": "saddle 2", "what": "Between the two ends of its descents, Si2–O5 breaks.", "unstable_mode_per_cm": "182i", "that_mode_mostly_changes": ["Si2–O5"], "free_energy_at_25_C_kJ_per_mol": {"ωB97M-V": 42.8, "PBE0-D3(BJ)": 43.6, "r²SCAN-D4": 38.1, "LC-ωPBE-D3(BJ)": 50.1, "CCSD(T)": 48.3, "ωB97M-V in C-PCM": 36.8}, "energy_without_thermal_terms_by_ωB97M-V_kJ_per_mol": -32.1, "centre": "Si2", "centre's_charge": 1.89, "centre's_neighbours": [{"atoms": "Si2–O5", "group": "OH, which leaves", "length_ang": 2.367, "bond_order": 0.22, "charge": -0.9, "hydrogen_bonds_accepted": 2}, {"atoms": "Si2–O1", "group": "OH", "length_ang": 1.658, "bond_order": 0.72, "charge": -0.93, "hydrogen_bonds_accepted": 0, "angle_from_the_leaving_atom": 80}, {"atoms": "Si2–O3", "group": "OH", "length_ang": 1.683, "bond_order": 0.66, "charge": -0.95, "hydrogen_bonds_accepted": 0, "angle_from_the_leaving_atom": 174}, {"atoms": "Si2–O4", "group": "OH", "length_ang": 1.663, "bond_order": 0.71, "charge": -0.93, "hydrogen_bonds_accepted": 0, "angle_from_the_leaving_atom": 81}, {"atoms": "Si2–O8", "group": "OH", "length_ang": 1.641, "bond_order": 0.75, "charge": -0.94, "hydrogen_bonds_accepted": 0, "angle_from_the_leaving_atom": 84}]}, {"point": "the products' complex", "molecules": "SiH₃O₄⁻ + 5 H₂O", "free_energy_at_25_C_kJ_per_mol": {"ωB97M-V": -5.3, "PBE0-D3(BJ)": -8.9, "r²SCAN-D4": -11.0, "LC-ωPBE-D3(BJ)": 1.9, "CCSD(T)": -2.0, "ωB97M-V in C-PCM": -12.2}, "energy_without_thermal_terms_by_ωB97M-V_kJ_per_mol": -86.6, "centre": "Si2", "centre's_charge": 1.87, "centre's_neighbours": [{"atoms": "Si2–O5", "group": "OH₂, which leaves", "length_ang": 3.629, "bond_order": 0, "charge": -0.78, "hydrogen_bonds_accepted": 2}, {"atoms": "Si2–O1", "group": "OH", "length_ang": 1.663, "bond_order": 0.7, "charge": -0.96, "hydrogen_bonds_accepted": 0}, {"atoms": "Si2–O3", "group": "OH", "length_ang": 1.66, "bond_order": 0.7, "charge": -0.93, "hydrogen_bonds_accepted": 0}, {"atoms": "Si2–O4", "group": "O", "length_ang": 1.592, "bond_order": 0.94, "charge": -1.09, "hydrogen_bonds_accepted": 2}, {"atoms": "Si2–O8", "group": "OH", "length_ang": 1.657, "bond_order": 0.71, "charge": -0.96, "hydrogen_bonds_accepted": 0}]}], "barrier": {"at_25_C_kJ_per_mol": {"ωB97M-V": 49.4, "PBE0-D3(BJ)": 54.1, "r²SCAN-D4": 50.8, "LC-ωPBE-D3(BJ)": 52.3, "CCSD(T)": 50.8, "ωB97M-V in C-PCM": 49.5}, "range_over_the_methods_kJ_per_mol": 4.7, "that_range_as_percent_of_ωB97M-V's_barrier": 10, "by_ωB97M-V_it_runs": "from the reactants' complex to saddle 1", "its_parts_by_ωB97M-V_kJ_per_mol": {"energy_in_a_vacuum": 70.7, "the_continuum": -16.4, "zero_point_energy": -5.3, "thermal_enthalpy": -0.8, "minus_T_times_entropy": 1.2}, "the_same_rise_by_the_structures'_B3LYP-D4_kJ_per_mol": 63.9}, "rates": [{"celsius": 25, "barrier_by_ωB97M-V_kJ_per_mol": 49.4, "log10_of_the_rate_per_second_with_1_mol_per_L_of_etchant": {"ωB97M-V": 4.1, "PBE0-D3(BJ)": 3.3, "r²SCAN-D4": 3.9, "LC-ωPBE-D3(BJ)": 3.6, "CCSD(T)": 3.9, "ωB97M-V in C-PCM": 4.1}, "log10_of_the_dilute_rate_constant_from_the_separate_reactants_by_ωB97M-V_L_per_mol_s": 4.9}, {"celsius": 80, "barrier_by_ωB97M-V_kJ_per_mol": 56.8, "log10_of_the_rate_per_second_with_1_mol_per_L_of_etchant": {"ωB97M-V": 4.5, "PBE0-D3(BJ)": 4.4, "r²SCAN-D4": 5.2, "LC-ωPBE-D3(BJ)": 3.4, "CCSD(T)": 3.7, "ωB97M-V in C-PCM": 5.5}}], "starts_in_the_search": 9436, "series": ["Si–OH, with OH or OSiH₃ on the centre, in which what changes is the number of OSiH₃ groups on the centre", "Si–OH, with OH or F on the centre, in which what changes is the number of F groups on the centre", "Si(OH)₃ bound to a precursor's leftover group, in which what changes is the group that leaves", "Si–OH, with OH or CH₃ on the centre, in which what changes is the number of CH₃ groups on the centre", "Si(OH)₃–OH with each etchant"], "structures_ang": {"the separate cluster": ["O -0.570 -1.533 0.011", "Si 0.000 -0.001 0.001", "O -1.111 1.107 -0.460", "O 1.263 -0.134 -1.029", "O 0.416 0.558 1.480", "H -1.345 -1.737 0.555", "H -1.536 1.007 -1.324", "H 1.793 0.654 -1.218", "H 1.091 0.079 1.984"], "the reactants' complex": ["O 1.381 -0.725 -0.549", "Si 1.034 0.430 -1.588", "O -0.208 0.016 -2.611", "O 0.676 1.883 -0.876", "O 2.295 0.857 -2.580", "O 2.085 0.032 1.862", "O -0.607 -2.116 0.393", "O -2.404 -0.535 -0.989", "O -1.557 1.543 0.725", "O -0.590 -0.278 2.488", "H 0.201 -1.642 -0.006", "H -1.049 -0.212 -2.148", "H -0.111 1.867 -0.283", "H 2.857 0.134 -2.890", "H 2.380 0.954 1.810", "H -0.709 -1.046 1.885", "H -0.422 -3.066 0.352", "H -1.908 -1.234 -0.503", "H -2.296 0.254 -0.416", "H -2.043 2.264 1.152", "H 1.862 -0.228 0.909", "H -1.245 0.945 1.457", "H 0.378 -0.095 2.405"], "saddle 1": ["O -0.744 0.267 -3.709", "Si -0.170 -0.152 -2.183", "O -0.855 1.022 -1.264", "O -0.876 -1.653 -2.191", "O 1.462 -0.010 -2.467", "O -1.713 0.750 2.888", "O 2.253 0.597 1.182", "O 0.656 -0.961 -0.125", "O -0.056 2.101 1.117", "O -1.400 -1.456 1.371", "H -0.510 1.159 -3.998", "H -0.509 1.283 -0.376", "H -0.748 -2.123 -1.354", "H 1.975 -0.201 -1.667", "H -1.293 0.602 3.748", "H 1.670 -0.047 0.642", "H 2.918 0.927 0.560", "H 1.128 -1.797 -0.259", "H -0.571 -1.285 0.796", "H -0.625 1.682 1.804", "H 0.828 1.678 1.231", "H -1.212 -2.272 1.859", "H -1.610 -0.111 2.397"], "intermediate 1": ["O 0.263 0.697 -2.238", "Si 1.101 0.441 -0.690", "O 0.644 -1.197 -0.752", "O 2.602 0.886 -1.334", "O 0.084 1.599 0.035", "O 1.857 0.181 0.889", "O -2.472 0.473 0.476", "O -2.362 -0.136 -2.304", "O -1.128 -1.847 1.310", "O 0.426 -0.363 3.088", "H 0.199 1.629 -2.489", "H 0.179 -1.424 -1.571", "H 2.563 1.044 -2.288", "H 0.341 1.800 0.947", "H 1.003 -0.157 2.299", "H -1.643 0.979 0.322", "H -1.415 0.146 -2.353", "H -2.577 0.026 -1.361", "H 2.627 -0.403 0.855", "H -0.499 -1.717 0.563", "H -2.138 -0.385 0.826", "H -0.655 -1.430 2.066", "H 0.999 -0.842 3.705"], "saddle 2": ["O -0.890 2.272 -1.688", "Si 0.561 1.861 -0.999", "O 1.494 2.807 -2.032", "O 1.020 2.558 0.440", "O -0.905 0.710 0.459", "O 0.505 -0.503 2.261", "O 0.736 -3.043 1.377", "O 1.169 0.369 -1.306", "O -2.470 -0.979 -0.721", "O 0.007 -2.101 -1.139", "H -1.623 1.802 -1.261", "H 2.441 2.819 -1.841", "H 0.625 2.120 1.208", "H -1.455 1.344 0.943", "H -0.051 -0.023 1.547", "H 1.668 -3.307 1.416", "H 0.711 -2.121 1.754", "H 0.678 -0.469 -1.117", "H 1.359 -0.047 2.265", "H -1.904 -0.292 -0.217", "H -3.006 -1.419 -0.046", "H 0.268 -2.509 -0.281", "H -0.940 -1.852 -1.022"], "the products' complex": ["O 0.033 0.618 -2.470", "Si 1.119 0.940 -1.253", "O 2.254 1.938 -1.938", "O 0.419 1.533 0.048", "O -1.890 0.575 0.742", "O -0.436 -1.171 2.379", "O 1.472 0.841 2.355", "O 2.015 -0.424 -0.964", "O -1.891 -1.082 -1.385", "O 0.263 -2.355 -0.048", "H -0.714 0.031 -2.215", "H 2.022 2.876 -1.989", "H -1.014 1.019 0.466", "H -2.518 1.288 0.929", "H -1.114 -0.614 1.937", "H 2.378 0.541 2.190", "H 1.122 1.132 1.452", "H 1.476 -1.178 -0.620", "H 0.316 -0.540 2.484", "H -2.103 -0.494 -0.615", "H -2.738 -1.363 -1.760", "H 0.049 -2.017 0.855", "H -0.519 -2.095 -0.579"]}, "run_times": ["search by a learned potential (OrbMol-v2) plus a model of solvation, 2 runs (14 to 23 atoms): 384 to 1,137 s each on 16 vCPUs (AMD EPYC).", "convergence of saddles, with the descents to their ends, by B3LYP-D4 in C-PCM water, in PySCF, 2 runs (23 atoms): 447 to 782 s each on 8 vCPUs (AMD EPYC, Intel Xeon).", "relaxation of the lowest candidates by B3LYP-D4 in C-PCM water, in PySCF, 3 runs (23 atoms): 279 to 499 s each on 8 vCPUs (AMD EPYC, Intel Xeon).", "vibrations by B3LYP-D4 in C-PCM water, in PySCF, 5 runs (23 atoms): 429 to 602 s each on 16 vCPUs (AMD EPYC, Intel Xeon).", "search by a learned potential (OrbMol-v2) plus a model of solvation, 2 runs (3 to 9 atoms): 10 to 208 s each on 4 vCPUs (AMD EPYC).", "relaxation of the lowest candidates by B3LYP-D4 in C-PCM water, in PySCF, 3 runs (3 to 14 atoms): 17 to 130 s each on 4 vCPUs (AMD EPYC).", "vibrations by B3LYP-D4 in C-PCM water, in PySCF, 3 runs (3 to 14 atoms): 7 to 258 s each on 4 vCPUs (AMD EPYC, Intel Xeon).", "search by a learned potential (OrbMol-v2) plus a model of solvation, with no result as it stopped with an error: 64 s on 16 vCPUs (AMD EPYC).", "def2-TZVPD single points in PySCF, in four functionals in SMD water, and in ωB97M-V also in C-PCM and a vacuum, 8 runs (3 to 23 atoms): 18 to 719 s each on 4 vCPUs (AMD EPYC, Intel Xeon)."]}